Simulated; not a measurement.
{"formula": "Ti4V3Ni5", "space_group": "Amm2", "property": "altermagnetism and spin splitting", "method": {"name": "r²SCAN", "program": "dft", "known_error": "Its classing of a given order agreed with a second analysis for all 137 antiferromagnets in our tests, so it is as sure as the calculated order and structure."}, "notes": ["The remaining notes are on the crystal's structure and ground state.", "r²SCAN can give a metal moments that are too large, or that the real one lacks, and can choose the wrong order."], "caution": "The crystal's structure or ground state is in some doubt; see the notes after the results.", "values": {"is_altermagnet": false, "largest_spin_moment_within_a_sphere_μB": 0.89}, "structure": {"cell": {"a": 7.791, "b": 4.839, "c": 8.419}, "sites": [["Ti", "4c", 0.1886, 0, 0], ["Ti", "4c", 0.3224, 0, 0.3349], ["V", "2a", 0, 0, 0.4713], ["V", "4c", 0.2519, 0, 0.6617], ["Ni", "2b", 0.5, 0, 0.8352], ["Ni", "4d", 0, 0.2469, 0.2364], ["Ni", "4e", 0.5, 0.243, 0.0794]], "relaxed_in": "r²SCAN", "starting_structure": "a guess, made by putting other elements into another crystal's structure, and relaxing or resizing it with learned potentials"}, "ground_state": {"method": "r²SCAN", "program": "dft", "energy_above_hull_meV_per_atom": 43, "magnetic_order": "antiferromagnetic", "kind_of_order_is_decided_in_this_method": false}, "notes_on_the_results": {"notes": ["In the calculated order, spins are opposed in all of the Ti2–V1 pairs at 2.76 Å and in none of the Ti2–Ti2 pairs at 2.77 Å. An element's sites are numbered as they come in the structure. The real crystal's pattern can be another.", "It isn't an altermagnet, since a translation takes one spin's atoms to the other's, which makes the two spins' bands the same at every k-point. None of the orders that were searched is one.", "The remaining notes are on the crystal's structure and ground state.", "The magnetic order is undecided, since the lowest states are too close to rank with confidence."]}}